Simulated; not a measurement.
{"material": "P6₃/mmc Nb₂GaC(0001) on R-3m RbLuSe₂(0001)", "family": "metals on semiconductors and insulators", "design": {"substrate": "RbLuSe2", "film": "Nb2GaC", "fit": 1}, "method": "One abrupt interface between two stoichiometric slabs in vacuum, at 0 K, with the film strained to the substrate. Indices are on the axes of each space group's standard setting. Each crystal was relaxed beforehand in r²SCAN+rVV10 in VASP. The learned potential PET-MAD ranked its faces and endings, and with D3 chose the arrangement, and but for magnetic metals and some other magnets set the film's thinning and inner displacements and each slab's far face, which DFT holds as they are. r²SCAN+rVV10 in our DFT code (PAW, 480 eV, dipole correction) relaxed up to 6 Å on each side of the interface, and the same atoms of each slab alone, for up to three pairs of endings. The values are those of the pair with the highest work of separation less the cost of its two cuts, which is the potential's less what the bare slabs gain in DFT. Band edges are those of the unstrained bulk crystals in HSE06, plus any spin–orbit shift from r²SCAN in VASP, lined up by the atoms' potentials in each slab's middle, and followed to the interface along any field there.", "check_against_measurements": {"summary": "The barriers were compared with published measurements on 249 pairs, whatever face was measured and with a pair's two barriers related by its measured gap, and were 0.45 eV off for electrons and 0.53 for holes (root mean square), with the largest misses on wide gaps. Their differences between two substrates under one metal beat predicting none, though for electrons only narrowly without the gaps of over 5 eV, but those between two metals on one substrate didn't: they were 0.44 eV off against 0.38, though 70% of those measured at 0.2 eV or more had the right sign. The works were compared with those of 62 pairs, mostly from liquid drops on ceramics or glass and then raised by 28% (the median by which the solid metals' calculated surface energies exceed their liquids' measured surface tensions), and were 0.76 J/m² too high on average, most of all on nitrides, SiC and diamond, and their differences were worse than predicting none (1.04 against 0.54 J/m²). The dipole is unchecked. Where two metals' barriers were calculated to differ by 0.65 eV or more, the measured difference was typically a third of that, so a ranking of metals is the calculation's, and may not hold in real contacts. The 25 electron barriers that were calculated at 0.6 eV or less, with 1.5 eV or more for holes, were 0.5 eV too low on average. About a fifth of the library was added after this comparison: most of its magnets, ordered alloys and semimetals, every crystal of over 24 atoms, and those with Pr, Nd or a noble gas. Eleven electron barriers with those metals, seven of them Cr's, were then 0.77 eV off, or 0.43 without Cr on BN, which was 2.2 eV too low. Three more were stopped unfinished.", "properties": {"electron barrier": {"bar": "missed, with an error in a change of substrate of 0.63 eV, against a bar of 0.40 and 1.31 for predicting no change", "least_change_taken_as_resolved": "0.65 eV"}, "hole barrier": {"bar": "missed, with an error in a change of substrate of 0.80 eV, against a bar of 0.40 and 1.71 for predicting no change", "least_change_taken_as_resolved": "0.8 eV"}}, "failed": {"a barrier's change between two metals on one substrate": "an error of 0.44 eV, against a bar of 0.40 and 0.38 for predicting no change", "work of separation": "an error in a change of 1.04 J/m², against a bar of 0.45 and 0.54 for predicting no change"}}, "known_limit": "Against measurements of liquid metals on crystals with a gap, this method's works of separation did worse than predicting no change. They are those of ideal, clean faces, and can be many times the measured ones, above all on diamond, SiC and nitrides. Where our DFT code holds a lanthanide's 4f shell in the core, it uses pslibrary's PAW files with an added f projector. That projector was set by agreement with VASP, so a repeat in VASP isn't wholly independent.", "warnings": ["The 4f electrons of Lu are held in the core, as for a trivalent atom, by pslibrary's PAW files with an added f projector that was set by agreement with VASP.", "Nothing tests how far the two crystals would react in time, or whether this interface could be grown. Other faces, endings or oxygen contents can give very different values."], "caution": "Some of these results are doubtful; see the notes after them.", "substrate": {"formula": "RbLuSe2", "space_group": "R-3m", "lattice_lengths_A": [4.111, 4.111, 23.668], "face": "(0001)", "cells_in_the_ending": 2, "outer_planes_before_relaxing": "Rb, Se₂ at 2.4 Å", "on_the_relaxed_bare_face": "each element's outermost atom lies at a depth of 0.0 Å for Rb, 2.1 Å for Se and 3.6 Å for Lu", "hse06_gap_eV": 2.65, "r2scan_rvv10_gap_without_spin_orbit_coupling_eV": 2.34, "spin_orbit_coupling_included": true, "bare_ionisation_energy_eV": 1.68, "bare_electron_affinity_eV": -0.97}, "film": {"formula": "Nb2GaC", "space_group": "P6_3/mmc", "lattice_lengths_A": [3.126, 3.126, 13.54], "face": "(0001)", "cells_in_the_ending": 1, "outer_planes_before_relaxing": "Nb, C at 1.2 Å, Nb at 2.5 Å", "on_the_relaxed_bare_face": "each element's outermost atom lies at a depth of 0.0 Å for Nb, 1.2 Å for C and 4.6 Å for Ga", "note": "The lattice lengths are the unstrained crystal's, and the bare levels the strained film's.", "bare_work_function_eV": 4.8}, "fit": "7 cells of Nb₂GaC(0001) on 4 of RbLuSe₂(0001), with [1-540] along [1-210], in 58.5 Å² and 104 atoms; the film is strained by −0.6% and −0.6% in the plane and +0.6% along its normal", "values": {"electron_barrier_eV": 2.65, "hole_barrier_eV": 0.01, "work_of_separation_J_per_m2": 0.39, "shortest_distance_across_A": 3.73, "interface_dipole_eV": 3.12}, "standard_errors": {"electron_barrier_eV": 0.2, "hole_barrier_eV": 0.2, "interface_dipole_eV": 0.2}, "definitions": {"electron_barrier_eV": "The substrate's conduction edge less the Fermi level.", "hole_barrier_eV": "The Fermi level less the substrate's valence edge.", "work_of_separation_J_per_m2": "The energy to part the interface into two relaxed slabs, with the film still strained.", "shortest_distance_across_A": "The shortest distance between an atom of the substrate and one of the film.", "interface_dipole_eV": "How far joining raises the film's levels against the substrate's, from where a common vacuum level puts them.", "standard_errors": "Rough allowances for tied endings, a field in a slab, charge in r²SCAN's bands or a semimetal's gap on the k-mesh. They aren't statistical, and leave out the method's own error."}, "search": ["the learned potential PET-MAD, with D3's dispersion, relaxed 32 placings of 2 pairs of endings, and has a work of separation of 0.50 J/m² for this one", "RbLuSe₂(0001) is made neutral by a partly filled outer plane, and ends, before relaxing and in 2 cells of its face, in Rb, Se₂ at 2.4 Å", "Nb₂GaC ends, before relaxing and in one cell of its face, in Nb, C at 1.2 Å, Nb at 2.5 Å"], "other_endings": ["in the same DFT with Nb₂GaC ending in Ga, Nb at 2.2 Å, which ranks 0.04 J/m² behind: electron barrier 2.64 eV, hole barrier 0.01 eV, dipole +2.71 eV and work of separation 0.35 J/m², with a bare work function of 4.37 eV for Nb₂GaC and Ga–Rb nearest across (its joined cell's furthest atom, of Ga, moved 0.34 Å; less sure, for charge in r²SCAN's own bands and states deep in a bare slab's gap)"], "bonding": "shortest distance across 3.73 Å (Nb–Rb, the film's atom first); contacts within 1.17 times their covalent radii and 0.7 Å of both atoms' shortest: Nb–Rb 6.8 per nm² at 3.73–4.37 Å", "structure": {"cell_A": [[-8.222, 0.0, 0.0], [4.111, -7.12, 0.0], [0.0, 0.0, 51.2]], "symbols": "Rb Se Se Lu Lu Se Se Rb Rb Se Se Lu Lu Se Se Rb Rb Se Se Lu Lu Se Se Rb Rb Se Se Lu Lu Se Se Rb Rb Se Se Lu Lu Se Se Rb Rb Se Se Lu Lu Se Se Rb Ga Nb C Nb Ga Nb C Nb Ga Nb C Nb Ga Nb C Nb Ga Nb C Nb Ga Nb C Nb Ga Nb C Nb Ga Nb C Nb Ga Nb C Nb Ga Nb C Nb Ga Nb C Nb Ga Nb C Nb Ga Nb C Nb Ga Nb C Nb", "substrate_atoms": 48, "positions_from_the_learned_potential_A": [[-2.08, -3.57, 6.6], [-4.13, -4.75, 8.73], [-2.04, -1.18, 8.73], [0.01, -2.37, 10.27], [-4.13, -2.38, 10.27], [-2.05, -3.56, 11.81], [2.05, -3.56, 11.82], [-2.06, -1.19, 14.17], [-4.11, -4.75, 14.17], [-4.11, -2.37, 16.59], [0.0, -2.37, 16.59], [-6.17, -3.56, 18.12], [-2.06, -3.56, 18.12], [-2.06, -1.19, 19.64], [-4.11, -4.75, 19.64], [-0.0, -2.37, 22.06], [-4.11, -2.37, 22.06], [-2.07, -3.56, 24.38], [-6.17, -3.55, 24.37], [-4.14, -4.75, 25.98], [-2.05, -1.17, 25.96], [0.01, -2.35, 27.43], [-4.13, -2.37, 27.45], [-1.99, -3.51, 29.66], [-4.14, -0.01, 6.6], [-6.19, -1.19, 8.73], [0.01, -4.74, 8.73], [2.07, -5.93, 10.27], [-2.08, -5.94, 10.27], [0.0, -7.12, 11.81], [-0.01, -0.0, 11.82], [-0.0, -4.75, 14.17], [-6.17, -1.19, 14.17], [-2.06, -5.93, 16.59], [2.06, -5.93, 16.59], [-8.22, -0.0, 18.12], [-4.11, -0.0, 18.12], [-0.0, -4.75, 19.64], [-6.17, -1.19, 19.64], [2.06, -5.93, 22.06], [-2.06, -5.93, 22.06], [-0.01, -7.11, 24.38], [-4.12, -7.11, 24.38], [-6.19, -1.19, 25.95], [0.0, -4.74, 25.96], [2.04, -5.93, 27.47], [-2.08, -5.93, 27.45], [-4.19, -0.02, 29.73], [-0.43, -2.61, 44.6], [0.15, -4.3, 42.49], [-1.61, -3.96, 41.26], [-0.44, -2.61, 40.02], [0.16, -4.3, 37.85], [-0.43, -2.6, 35.68], [-1.61, -3.96, 34.43], [0.14, -4.31, 33.25], [1.92, -4.64, 44.6], [2.5, -6.34, 42.49], [0.74, -6.0, 41.26], [1.91, -4.64, 40.02], [2.5, -6.34, 37.85], [1.93, -4.63, 35.68], [0.74, -5.99, 34.44], [2.49, -6.34, 33.25], [-5.71, -1.59, 44.6], [-5.13, -3.28, 42.49], [1.32, -2.95, 41.26], [-5.72, -1.59, 40.02], [-5.13, -3.28, 37.85], [-5.73, -1.59, 35.67], [1.32, -2.96, 34.43], [-5.12, -3.28, 33.23], [-3.95, -6.68, 44.6], [-7.48, -1.25, 42.49], [-1.02, -0.91, 41.26], [-3.96, -6.68, 40.02], [-7.48, -1.25, 37.85], [-3.96, -6.68, 35.67], [-1.03, -0.92, 34.43], [-7.48, -1.26, 33.23], [-3.36, -3.62, 44.6], [-2.79, -5.32, 42.49], [-4.55, -4.98, 41.26], [-3.37, -3.62, 40.02], [-2.78, -5.32, 37.85], [-3.38, -3.63, 35.69], [-4.54, -4.98, 34.43], [-2.78, -5.32, 33.25], [-2.78, -0.57, 44.6], [-2.2, -2.27, 42.49], [-3.96, -1.93, 41.26], [-2.79, -0.57, 40.02], [-2.19, -2.27, 37.85], [-2.78, -0.56, 35.69], [-3.95, -1.93, 34.45], [-2.21, -2.27, 33.26], [-1.02, -5.66, 44.6], [-4.55, -0.23, 42.49], [-2.2, -7.02, 41.26], [-1.02, -5.66, 40.02], [-4.54, -0.23, 37.85], [-1.02, -5.65, 35.7], [-2.2, -7.01, 34.44], [-4.55, -0.23, 33.26]], "relaxed_positions_A": [[-2.08, -3.57, 6.6], [-4.13, -4.75, 8.73], [-2.04, -1.18, 8.73], [0.01, -2.37, 10.27], [-4.13, -2.38, 10.27], [-2.05, -3.56, 11.81], [2.05, -3.56, 11.82], [-2.06, -1.19, 14.17], [-4.11, -4.75, 14.17], [-4.11, -2.37, 16.59], [0.0, -2.37, 16.59], [-6.17, -3.56, 18.12], [-2.06, -3.56, 18.12], [-2.06, -1.19, 19.64], [-4.11, -4.75, 19.64], [0.0, -2.37, 22.06], [-4.11, -2.37, 22.06], [-2.06, -3.56, 24.47], [-6.17, -3.56, 24.46], [-4.14, -4.75, 26.02], [-2.05, -1.18, 26.01], [-0.01, -2.36, 27.51], [-4.14, -2.37, 27.49], [-2.07, -3.54, 29.76], [-4.14, -0.01, 6.6], [-6.19, -1.19, 8.73], [0.01, -4.74, 8.73], [2.07, -5.93, 10.27], [-2.08, -5.94, 10.27], [0.0, -7.12, 11.81], [-0.01, -0.0, 11.82], [0.0, -4.75, 14.17], [-6.17, -1.19, 14.17], [-2.06, -5.93, 16.59], [2.06, -5.93, 16.59], [-8.22, 0.0, 18.12], [-4.11, 0.0, 18.12], [0.0, -4.75, 19.64], [-6.17, -1.19, 19.64], [2.06, -5.93, 22.06], [-2.06, -5.93, 22.06], [-0.01, -7.12, 24.47], [-4.11, -7.12, 24.46], [-6.19, -1.19, 26.02], [0.01, -4.74, 26.01], [2.04, -5.93, 27.51], [-2.08, -5.93, 27.5], [-4.16, -0.01, 29.77], [-0.42, -2.61, 44.79], [0.16, -4.3, 42.68], [-1.61, -3.96, 41.45], [-0.43, -2.61, 40.21], [0.16, -4.3, 38.04], [-0.41, -2.61, 35.86], [-1.6, -3.97, 34.62], [0.14, -4.3, 33.45], [1.93, -4.64, 44.79], [2.51, -6.34, 42.68], [0.74, -6.0, 41.45], [1.92, -4.64, 40.21], [2.51, -6.34, 38.04], [1.94, -4.65, 35.85], [0.76, -6.0, 34.62], [2.49, -6.33, 33.44], [-5.71, -1.59, 44.79], [-5.13, -3.28, 42.68], [1.33, -2.95, 41.45], [-5.72, -1.59, 40.21], [-5.12, -3.28, 38.04], [-5.7, -1.6, 35.86], [1.34, -2.94, 34.6], [-5.13, -3.27, 33.44], [-3.95, -6.68, 44.79], [-7.48, -1.25, 42.68], [-1.02, -0.91, 41.45], [-3.95, -6.68, 40.21], [-7.47, -1.25, 38.04], [-3.94, -6.68, 35.85], [-1.01, -0.91, 34.6], [-7.49, -1.24, 33.44], [-3.36, -3.62, 44.79], [-2.78, -5.32, 42.68], [-4.54, -4.98, 41.45], [-3.37, -3.62, 40.21], [-2.77, -5.32, 38.04], [-3.35, -3.63, 35.86], [-4.54, -4.98, 34.6], [-2.78, -5.31, 33.46], [-2.77, -0.57, 44.79], [-2.19, -2.27, 42.68], [-3.95, -1.93, 41.45], [-2.78, -0.57, 40.21], [-2.19, -2.27, 38.04], [-2.76, -0.58, 35.86], [-3.95, -1.94, 34.62], [-2.2, -2.27, 33.47], [-1.01, -5.66, 44.79], [-4.54, -0.23, 42.68], [-2.19, -7.02, 41.45], [-1.02, -5.66, 40.21], [-4.54, -0.23, 38.04], [-1.0, -5.67, 35.87], [-2.19, -7.02, 34.61], [-4.54, -0.23, 33.47]], "largest_force_eV_per_A": 0.032}, "notes_on_the_results": {"warnings": ["Alone, the slab of RbLuSe₂ has states deep in its gap, as a face that isn't fully reconstructed does. Its bare levels, the dipole and the work may therefore be far from a real surface's, and so may the line-up where the crystals hardly bond.", "The Fermi level has reached r²SCAN's own valence band, whose carriers hold it back, so the barriers are less sure. The edges are read just behind the relaxed atoms."]}, "run_times": ["structure search with the learned potential PET-MAD and D3 (104 atoms): 108 s on 16 vCPUs (AMD EPYC).", "r²SCAN+rVV10 potentials and edges of a bulk crystal in our DFT code (4 atoms): 6 s on 16 vCPUs (AMD EPYC).", "HSE06 band edges of a bulk crystal in our DFT code (4 atoms): 39 s on 16 vCPUs (AMD EPYC).", "r²SCAN+rVV10 relaxation of a slab in our DFT code, 4 runs (48 to 104 atoms): 169 to 4,060 s each on 16 vCPUs (Intel Xeon).", "r²SCAN+rVV10 single point of a slab in our DFT code, 2 runs (104 atoms): 1,145 to 1,482 s each on 60 vCPUs (Intel Xeon).", "r²SCAN+rVV10 single point of a slab in our DFT code (48 atoms): 533 s on 16 vCPUs (Intel Xeon).", "r²SCAN+rVV10 relaxation of a slab in our DFT code, 2 runs (56 atoms): 38 to 44 s each on 16 vCPUs (AMD EPYC, Intel Xeon).", "r²SCAN+rVV10 single point of a slab in our DFT code, 2 runs (56 atoms): 33 to 91 s each on 16 vCPUs (AMD EPYC, Intel Xeon)."]}